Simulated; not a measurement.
{"material": "C2/c ZnSiO₃(110) on Fm-3m KF(100)", "family": "junctions of semiconductors and insulators", "design": {"substrate": "KF", "film": "ZnSiO3", "fit": 1}, "method": "One abrupt interface between two stoichiometric slabs in vacuum, at 0 K, with the film strained to the substrate. Indices are on the axes of each space group's standard setting. Each crystal was relaxed beforehand in r²SCAN+rVV10 in VASP. The learned potential PET-MAD ranked its faces and endings, and with D3 chose the arrangement, and but for magnetic metals and some other magnets set the film's thinning and inner displacements and each slab's far face, which DFT holds as they are. r²SCAN+rVV10 in our DFT code (PAW, 480 eV, dipole correction) relaxed up to 6 Å on each side of the interface, and the same atoms of each slab alone, for up to three pairs of endings. The values are those of the pair with the highest work of separation less the cost of its two cuts, which is the potential's less what the bare slabs gain in DFT. Band edges are those of the unstrained bulk crystals in HSE06, plus any spin–orbit shift from r²SCAN in VASP, lined up by the atoms' potentials in each slab's middle, and followed to the interface along any field there.", "check_against_measurements": {"summary": "The valence offsets were compared with published measurements on 103 pairs, whatever face was measured, and the conduction offsets on 40, many of them derived from measured gaps. They were 0.91 and 0.93 eV off (root mean square). Half of the valence offsets were within 0.38 eV, but 19 missed by over 1 eV, and the worst by 3.9 eV. Sorted afterwards, those with a face that is said to be made neutral by a partly filled plane, or with a warning of a field, did no better than predicting no change, and those with a gap of over 6 eV were about 1.2 eV off. The work and the dipole are unchecked. About a fifth of the library was added after this comparison: most of its magnets, ordered alloys and semimetals, every crystal of over 24 atoms, and those with Pr, Nd or a noble gas.", "properties": {"valence offset": {"bar": "missed, with a mean error in a change of 0.92 eV, against a bar of 0.35 and 1.76 for predicting no change", "least_change_taken_as_resolved": "0.95 eV"}, "conduction offset": {"bar": "missed, with a mean error in a change of 0.70 eV, against a bar of 0.35 and 1.42 for predicting no change", "least_change_taken_as_resolved": "0.95 eV"}}}, "known_limit": "Our DFT code often warns that a k-mesh, which is shifted off Γ, lacks the crystal's symmetry. For 107 bulk crystals with that warning, the HSE06 gaps were within 0.1 eV of VASP's. Its effect on the slabs is untested.", "warnings": ["Nothing tests how far the two crystals would react in time, or whether this interface could be grown. Other faces, endings or oxygen contents can give very different values."], "substrate": {"formula": "KF", "space_group": "Fm-3m", "lattice_lengths_A": [5.277, 5.277, 5.277], "face": "(100)", "cells_in_the_ending": 1, "outer_planes_before_relaxing": "KF, KF at 2.6 Å", "on_the_relaxed_bare_face": "each element's outermost atom lies at a depth of 0.0 Å for K and 0.0 Å for F", "hse06_gap_eV": 8.4, "r2scan_rvv10_gap_without_spin_orbit_coupling_eV": 6.93, "spin_orbit_coupling_included": false, "bare_ionisation_energy_eV": 7.68, "bare_electron_affinity_eV": -0.72}, "film": {"formula": "ZnSiO3", "space_group": "C2/c", "lattice_lengths_A": [9.714, 9.108, 5.284], "face": "(110)", "cells_in_the_ending": 1, "outer_planes_before_relaxing": "O, ZnO at 0.5 Å, ZnSiO at 1.2 Å, O at 1.9 Å", "on_the_relaxed_bare_face": "each element's outermost atom lies at a depth of 0.0 Å for O, 0.7 Å for Zn and 1.0 Å for Si", "note": "The lattice lengths are the unstrained crystal's, and the bare levels the strained film's.", "hse06_gap_eV": 5.55, "r2scan_rvv10_gap_without_spin_orbit_coupling_eV": 4.15, "spin_orbit_coupling_included": true, "bare_ionisation_energy_eV": 9.38, "bare_electron_affinity_eV": 3.83}, "fit": "2 cells of ZnSiO₃(110) on 5 of KF(100), with [001] along [001], in 69.6 Å² and 190 atoms; the film is strained by +4.9% and −2.2% in the plane and −1.0% along its normal", "values": {"valence_offset_eV": 0.78, "conduction_offset_eV": -2.07, "work_of_separation_J_per_m2": 0.53, "shortest_distance_across_A": 1.93, "interface_dipole_eV": 2.48, "alignment": "straddling (type I), with the lower conduction edge in ZnSiO₃ and the higher valence edge in ZnSiO₃"}, "standard_errors": {}, "definitions": {"valence_offset_eV": "The film's valence edge less the substrate's.", "conduction_offset_eV": "The film's conduction edge less the substrate's.", "work_of_separation_J_per_m2": "The energy to part the interface into two relaxed slabs, with the film still strained.", "shortest_distance_across_A": "The shortest distance between an atom of the substrate and one of the film.", "interface_dipole_eV": "How far joining raises the film's levels against the substrate's, from where a common vacuum level puts them."}, "search": ["the learned potential PET-MAD, with D3's dispersion, relaxed 32 placings, and has a work of separation of 0.55 J/m² for this one", "KF ends, before relaxing and in one cell of its face, in KF, KF at 2.6 Å", "ZnSiO₃ ends, before relaxing and in one cell of its face, in O, ZnO at 0.5 Å, ZnSiO at 1.2 Å, O at 1.9 Å"], "other_endings": [], "bonding": "shortest distance across 1.93 Å (Zn–F, the film's atom first); contacts within 1.17 times their covalent radii and 0.7 Å of both atoms' shortest: Zn–F 2.9 per nm² at 1.93–2.00 Å, O–K 8.6 per nm² at 2.58–3.10 Å, Si–K 1.4 per nm² at 3.52 Å", "structure": {"cell_A": [[3.731, 3.731, 0.0], [-11.193, 7.462, 0.0], [0.0, 0.0, 50.4]], "symbols": "K F K F K F K F K F K F K F K F K F K F K F K F K F K F K F K F K F K F K F K F K F K F K F K F K F K F K F K F K F K F K F K F K F K F K F O Zn O O Si Zn O O O Si Si O O O Zn Si O O Zn O O Zn O O Si Zn O O O Si Si O O O Zn Si O O Zn O O Zn O O Si Zn O O O Si Si O O O Zn Si O O Zn O O Zn O O Si Zn O O O Si Si O O O Zn Si O O Zn O O Zn O O Si Zn O O O Si Si O O O Zn Si O O Zn O O Zn O O Si Zn O O O Si Si O O O Zn Si O O Zn O", "substrate_atoms": 70, "positions_from_the_learned_potential_A": [[-7.46, 7.46, 6.88], [-5.6, 9.33, 6.9], [-5.59, 9.34, 9.53], [-7.46, 7.47, 9.51], [-7.46, 7.46, 12.17], [-5.6, 9.33, 12.17], [-5.6, 9.33, 14.81], [-7.46, 7.46, 14.81], [-7.46, 7.46, 17.45], [-5.6, 9.33, 17.45], [-5.57, 9.39, 20.12], [-7.42, 7.52, 20.08], [-7.05, 7.28, 22.86], [-5.48, 9.55, 22.63], [-3.73, 3.73, 6.88], [-1.87, 5.6, 6.9], [-1.86, 5.6, 9.53], [-3.73, 3.74, 9.51], [-3.73, 3.73, 12.17], [-1.87, 5.6, 12.17], [-1.87, 5.6, 14.81], [-3.73, 3.73, 14.81], [-3.73, 3.73, 17.45], [-1.87, 5.6, 17.45], [-1.94, 5.54, 20.07], [-3.76, 3.63, 20.13], [-3.99, 3.53, 22.87], [-2.32, 5.44, 23.43], [-3.73, 7.46, 6.88], [-5.6, 5.6, 6.9], [-5.59, 5.6, 9.53], [-3.73, 7.47, 9.51], [-3.73, 7.46, 12.17], [-5.6, 5.6, 12.17], [-5.6, 5.6, 14.81], [-3.73, 7.46, 14.81], [-3.73, 7.46, 17.45], [-5.6, 5.6, 17.45], [-5.63, 5.56, 19.96], [-3.74, 7.39, 20.03], [-3.88, 7.49, 22.67], [-5.6, 5.29, 22.36], [-7.46, 11.19, 6.88], [-9.33, 9.33, 6.9], [-9.32, 9.34, 9.53], [0.0, 0.01, 9.51], [0.0, 0.0, 12.17], [1.87, 1.87, 12.17], [1.87, 1.87, 14.81], [0.0, 0.0, 14.81], [0.0, 0.0, 17.45], [1.87, 1.87, 17.45], [-9.25, 9.33, 20.21], [0.03, 0.06, 20.18], [0.13, 0.19, 23.16], [-8.65, 9.04, 23.45], [0.0, 3.73, 6.88], [-1.87, 1.86, 6.9], [-1.86, 1.87, 9.53], [0.0, 3.74, 9.51], [-0.0, 3.73, 12.17], [-1.87, 1.87, 12.17], [-1.87, 1.87, 14.81], [-0.0, 3.73, 14.81], [-0.0, 3.73, 17.45], [-1.87, 1.87, 17.45], [-1.87, 1.82, 20.1], [-0.03, 3.71, 20.17], [-0.22, 3.83, 22.83], [-1.98, 1.87, 22.64], [-3.69, 3.72, 43.52], [0.37, 0.87, 42.81], [-1.72, 1.71, 42.94], [-2.39, 6.72, 42.12], [-2.78, 2.89, 42.52], [1.48, 3.9, 41.86], [-2.03, 3.99, 41.53], [0.69, 2.17, 41.33], [-0.03, 5.68, 41.5], [-1.66, 5.56, 41.26], [0.13, 2.07, 39.82], [-1.4, 1.43, 39.88], [-2.03, 5.75, 39.69], [0.14, 3.64, 39.31], [-2.71, 4.15, 38.87], [1.22, 4.73, 38.72], [0.94, 1.16, 38.74], [-3.22, 2.37, 38.25], [-1.49, 6.75, 38.03], [2.07, 3.9, 37.6], [-2.17, 5.02, 37.11], [1.38, 2.18, 36.68], [-0.61, 2.82, 36.46], [-4.8, 4.02, 36.04], [-1.38, 4.16, 35.96], [-1.1, 1.03, 35.86], [-0.37, 5.26, 35.27], [1.99, 3.16, 34.95], [-2.49, 3.64, 34.88], [-4.04, 3.13, 34.9], [1.42, 3.31, 33.45], [-0.13, 2.8, 33.47], [-4.61, 3.28, 33.39], [1.48, 4.92, 33.07], [-1.52, 5.42, 32.48], [-1.24, 2.28, 32.38], [2.18, 2.42, 32.3], [-2.01, 3.63, 31.88], [-4.01, 4.27, 31.66], [-0.45, 1.42, 31.23], [-0.96, 6.28, 30.75], [2.6, 3.43, 30.32], [0.57, 4.07, 30.11], [-3.57, 5.29, 29.63], [-0.15, 5.43, 29.62], [0.1, 2.28, 29.48], [-2.85, 2.79, 28.96], [-0.53, 0.66, 28.63], [-1.26, 4.99, 28.47], [-2.8, 4.39, 28.51], [2.57, 4.44, 27.14], [1.03, 3.88, 27.24], [-3.35, 4.37, 26.99], [-1.14, 2.31, 26.73], [-0.44, 6.39, 26.59], [-0.07, 3.4, 26.08], [3.34, 3.45, 26.1], [-0.8, 4.79, 25.63], [-2.94, 5.6, 25.34], [0.69, 2.63, 24.92], [-9.29, 7.45, 43.52], [-5.22, 4.6, 42.81], [-7.32, 5.44, 42.94], [-7.99, 10.45, 42.12], [-8.38, 6.62, 42.52], [-4.12, 7.63, 41.86], [-7.63, 7.72, 41.53], [-4.91, 5.9, 41.33], [-5.63, 9.42, 41.5], [-7.26, 9.3, 41.26], [-5.47, 5.8, 39.82], [-7.0, 5.16, 39.88], [-7.62, 9.48, 39.69], [-5.46, 7.37, 39.31], [-8.31, 7.88, 38.87], [-4.37, 8.46, 38.72], [-4.65, 4.89, 38.74], [-8.82, 6.1, 38.25], [-7.09, 10.48, 38.03], [-3.53, 7.63, 37.6], [-7.77, 8.76, 37.11], [-4.21, 5.91, 36.68], [-6.21, 6.55, 36.46], [-10.4, 7.75, 36.04], [-6.98, 7.89, 35.96], [-6.7, 4.76, 35.86], [-5.97, 8.99, 35.27], [-3.61, 6.9, 34.95], [-8.09, 7.38, 34.88], [-9.64, 6.86, 34.9], [-4.18, 7.04, 33.45], [-5.73, 6.53, 33.47], [-10.21, 7.01, 33.39], [-4.12, 8.65, 33.07], [-7.12, 9.15, 32.48], [-6.84, 6.01, 32.38], [-3.42, 6.15, 32.3], [-7.61, 7.36, 31.88], [-9.61, 8.0, 31.66], [-6.05, 5.15, 31.23], [-6.56, 10.01, 30.75], [-3.0, 7.16, 30.32], [-5.04, 7.81, 30.08], [-9.19, 9.02, 29.59], [-5.76, 9.17, 29.59], [-5.5, 6.03, 29.49], [-8.44, 6.52, 28.95], [-6.09, 4.4, 28.66], [-6.88, 8.74, 28.44], [-8.41, 8.11, 28.48], [-6.66, 4.5, 27.14], [-4.5, 7.77, 27.18], [-9.0, 8.04, 26.96], [-6.55, 6.08, 26.72], [-6.1, 10.08, 26.46], [-5.52, 7.17, 26.01], [-2.14, 7.22, 26.14], [-6.38, 8.47, 25.53], [-8.79, 9.29, 25.36], [-4.66, 6.41, 24.91]], "relaxed_positions_A": [[-7.46, 7.46, 6.88], [-5.6, 9.33, 6.9], [-5.59, 9.34, 9.53], [-7.46, 7.47, 9.51], [-7.46, 7.46, 12.17], [-5.6, 9.33, 12.17], [-5.6, 9.33, 14.81], [-7.46, 7.46, 14.81], [-7.46, 7.46, 17.45], [-5.6, 9.33, 17.45], [-5.56, 9.39, 20.11], [-7.41, 7.52, 20.09], [-7.05, 7.29, 22.84], [-5.48, 9.54, 22.62], [-3.73, 3.73, 6.88], [-1.87, 5.6, 6.9], [-1.86, 5.6, 9.53], [-3.73, 3.74, 9.51], [-3.73, 3.73, 12.17], [-1.87, 5.6, 12.17], [-1.87, 5.6, 14.81], [-3.73, 3.73, 14.81], [-3.73, 3.73, 17.45], [-1.87, 5.6, 17.45], [-1.94, 5.54, 20.06], [-3.77, 3.63, 20.14], [-3.99, 3.52, 22.85], [-2.33, 5.43, 23.44], [-3.73, 7.46, 6.88], [-5.6, 5.6, 6.9], [-5.59, 5.6, 9.53], [-3.73, 7.47, 9.51], [-3.73, 7.46, 12.17], [-5.6, 5.6, 12.17], [-5.6, 5.6, 14.81], [-3.73, 7.46, 14.81], [-3.73, 7.46, 17.45], [-5.6, 5.6, 17.45], [-5.64, 5.56, 19.96], [-3.75, 7.38, 20.03], [-3.89, 7.48, 22.66], [-5.61, 5.28, 22.36], [-7.46, 11.19, 6.88], [-9.33, 9.33, 6.9], [-9.32, 9.34, 9.53], [0.0, 0.01, 9.51], [0.0, 0.0, 12.17], [1.87, 1.87, 12.17], [1.87, 1.87, 14.81], [0.0, 0.0, 14.81], [0.0, 0.0, 17.45], [1.87, 1.87, 17.45], [-9.25, 9.33, 20.18], [0.03, 0.05, 20.2], [0.14, 0.18, 23.11], [-8.65, 9.04, 23.45], [0.0, 3.73, 6.88], [-1.87, 1.86, 6.9], [-1.86, 1.87, 9.53], [0.0, 3.74, 9.51], [0.0, 3.73, 12.17], [-1.87, 1.87, 12.17], [-1.87, 1.87, 14.81], [0.0, 3.73, 14.81], [0.0, 3.73, 17.45], [-1.87, 1.87, 17.45], [-1.86, 1.82, 20.1], [-0.02, 3.71, 20.17], [-0.21, 3.83, 22.82], [-1.97, 1.86, 22.65], [-3.69, 3.73, 43.52], [0.38, 0.88, 42.8], [-1.72, 1.72, 42.94], [-2.39, 6.73, 42.11], [-2.78, 2.9, 42.51], [1.48, 3.91, 41.85], [-2.02, 4.0, 41.53], [0.69, 2.18, 41.33], [-0.03, 5.69, 41.5], [-1.65, 5.58, 41.25], [0.13, 2.08, 39.81], [-1.4, 1.44, 39.88], [-2.02, 5.76, 39.68], [0.14, 3.65, 39.3], [-2.71, 4.16, 38.86], [1.23, 4.74, 38.72], [0.95, 1.17, 38.73], [-3.22, 2.38, 38.24], [-1.49, 6.76, 38.02], [2.07, 3.91, 37.59], [-2.17, 5.03, 37.11], [1.39, 2.19, 36.68], [-0.61, 2.83, 36.46], [-4.8, 4.03, 36.04], [-1.38, 4.17, 35.96], [-1.1, 1.04, 35.86], [-0.37, 5.27, 35.27], [1.99, 3.18, 34.95], [-2.49, 3.66, 34.88], [-4.04, 3.14, 34.89], [1.42, 3.32, 33.44], [-0.13, 2.81, 33.46], [-4.61, 3.29, 33.39], [1.48, 4.93, 33.07], [-1.52, 5.43, 32.48], [-1.24, 2.29, 32.38], [2.18, 2.43, 32.3], [-2.01, 3.64, 31.88], [-4.01, 4.28, 31.66], [-0.45, 1.43, 31.23], [-0.96, 6.29, 30.75], [2.6, 3.44, 30.31], [0.58, 4.08, 30.11], [-3.57, 5.3, 29.63], [-0.15, 5.44, 29.62], [0.11, 2.29, 29.46], [-2.84, 2.8, 28.96], [-0.53, 0.67, 28.63], [-1.26, 5.0, 28.48], [-2.8, 4.4, 28.51], [2.56, 4.44, 27.14], [1.02, 3.87, 27.25], [-3.35, 4.38, 26.99], [-1.16, 2.31, 26.72], [-0.43, 6.41, 26.57], [-0.08, 3.4, 26.08], [3.33, 3.46, 26.09], [-0.79, 4.79, 25.64], [-2.94, 5.61, 25.33], [0.68, 2.63, 24.92], [-9.28, 7.47, 43.52], [-5.22, 4.61, 42.8], [-7.32, 5.45, 42.94], [-7.98, 10.46, 42.11], [-8.37, 6.63, 42.51], [-4.12, 7.64, 41.85], [-7.62, 7.73, 41.53], [-4.91, 5.92, 41.33], [-5.63, 9.43, 41.5], [-7.25, 9.31, 41.25], [-5.47, 5.81, 39.81], [-7.0, 5.17, 39.88], [-7.62, 9.49, 39.68], [-5.45, 7.39, 39.3], [-8.3, 7.9, 38.86], [-4.37, 8.47, 38.72], [-4.65, 4.9, 38.73], [-8.82, 6.12, 38.24], [-7.08, 10.49, 38.02], [-3.52, 7.64, 37.59], [-7.77, 8.77, 37.11], [-4.21, 5.92, 36.68], [-6.2, 6.56, 36.46], [-10.39, 7.77, 36.04], [-6.98, 7.9, 35.96], [-6.7, 4.77, 35.86], [-5.97, 9.0, 35.27], [-3.6, 6.91, 34.95], [-8.09, 7.39, 34.88], [-9.64, 6.87, 34.89], [-4.17, 7.06, 33.44], [-5.72, 6.54, 33.46], [-10.21, 7.02, 33.39], [-4.11, 8.66, 33.07], [-7.11, 9.16, 32.48], [-6.83, 6.03, 32.38], [-3.41, 6.16, 32.3], [-7.6, 7.37, 31.88], [-9.6, 8.01, 31.66], [-6.04, 5.16, 31.23], [-6.56, 10.02, 30.75], [-3.0, 7.17, 30.31], [-5.03, 7.82, 30.08], [-9.18, 9.02, 29.6], [-5.76, 9.17, 29.59], [-5.49, 6.03, 29.48], [-8.43, 6.53, 28.96], [-6.1, 4.41, 28.65], [-6.88, 8.74, 28.44], [-8.41, 8.11, 28.48], [-6.67, 4.5, 27.13], [-4.5, 7.75, 27.19], [-9.0, 8.05, 26.96], [-6.56, 6.08, 26.71], [-6.11, 10.09, 26.46], [-5.52, 7.17, 26.01], [-2.14, 7.23, 26.15], [-6.38, 8.48, 25.54], [-8.79, 9.3, 25.36], [-4.66, 6.42, 24.91]], "largest_force_eV_per_A": 0.071}, "run_times": ["structure search with the learned potential PET-MAD and D3 (190 atoms): 590 s on 16 vCPUs (AMD EPYC).", "r²SCAN+rVV10 potentials and edges of a bulk crystal in our DFT code, 2 runs (2 to 20 atoms): 5 to 7 s each on 16 vCPUs (AMD EPYC).", "HSE06 band edges of a bulk crystal in our DFT code, 2 runs (2 to 20 atoms): 5 to 13 s each on 16 vCPUs (AMD EPYC).", "r²SCAN+rVV10 relaxation of a slab in our DFT code, 3 runs (70 to 190 atoms): 33 to 438 s each on 16 vCPUs (AMD EPYC, Intel Xeon).", "r²SCAN+rVV10 single point of a slab in our DFT code, 3 runs (70 to 190 atoms): 64 to 162 s each on 16 vCPUs (Intel Xeon)."]}